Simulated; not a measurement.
{"formula": "CeNiRhSi2", "space_group": "P4/nmm", "property": "Bader charges", "method": {"name": "r²SCAN, with Bader's analysis of the density", "program": "our DFT code", "known_error": "In our tests on over 100 crystals, our DFT code's and VASP's mean charges of an element differed by 0.01 e in the median, and by about 0.3 e at most, in perchlorates, where our DFT code's match a calculation with all the electrons."}, "notes": ["Sites are numbered by element in the order of the structure's list, and are given only where an element's atoms differ by 0.05 e or more.", "A Bader charge is not an oxidation state: in a salt it's usually smaller, and in an alloy it also counts how the atoms share the space.", "Our own script averages the atoms' charges, and gives any maximum of the density on a bond between two like atoms of a non-metal or metalloid to those atoms.", "Electrons between the atoms, as in an electride, count as an atom's unless the density has a maximum there.", "The remaining notes are on the crystal's structure and ground state.", "r²SCAN leaves the 4f electron of trivalent Ce at the Fermi level, which can make an insulator a metal. A partly filled 4f shell has several states in r²SCAN, and a calculation can end in one that is up to 0.1 eV per atom above the lowest.", "r²SCAN can give a metal moments that are too large, or that the real one lacks, and can choose the wrong order."], "structure": {"origin_choice": 2, "cell": {"a": 4.07, "c": 9.644}, "sites": [["Ce", "2c", 0.25, 0.25, 0.2607], ["Ni", "2c", 0.25, 0.25, 0.6196], ["Rh", "2a", 0.75, 0.25, 0], ["Si", "2b", 0.75, 0.25, 0.5], ["Si", "2c", 0.25, 0.25, 0.865]], "relaxed_in": "r²SCAN", "starting_structure": "a guess, made by putting other elements into another crystal's structure, and relaxing or resizing it with learned potentials"}, "values": {"mean_charges_e": {"Ce": 1.54, "Ni": -0.85, "Rh": -0.96, "Si": 0.13}, "charges_of_unlike_sites_e": {"Si1": 0.0, "Si2": 0.26}, "mean_basin_volumes_Å3": {"Ce": 18.6, "Ni": 14.7, "Rh": 18.4, "Si": 14.1}}, "ground_state": {"method": "r²SCAN", "program": "our DFT code", "energy_above_hull_meV_per_atom": 0, "magnetic_order": "antiferromagnetic"}, "run_times": {"this_property": ["Our DFT code, r²SCAN single point with Bader charges (40 atoms, 150 k-points, spin-polarised): 7.2 min on 16 vCPUs (Intel Xeon)."]}}